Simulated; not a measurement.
{"reaction": "In(CH3)3 + SiCl4 → In(CH3)2Cl + SiCl3CH3", "what": "Exchange of ligands in the gas: CH3 on In changes places with Cl on the Si of SiCl4.", "about": "One reaction of two uncharged molecules in the gas. The first is a precursor for atomic layer or chemical vapour deposition, a fragment of one or the product of its earlier exchanges, and the other a co-reactant, etchant, by-product or radical that it may meet. Such reactions run where doses overlap, and are only analogues of those on a surface. The reaction was listed by rule, so the same pair may react faster in another way, and its molecules may never have been made. Each is taken as a monomer, though some, such as BH3 and many of Al's, dimerise. Formulas show which atoms are joined, and no multiple bonds.", "method": {"program": "PySCF 2.15.1, in Gaussian basis sets with density fitting. Elements beyond Kr have scalar-relativistic core potentials, and lighter ones no relativity.", "search": "The learned potential OrbMol-v2 searched each molecule's shapes, conformers and spins. It sought the path from random guesses with the bonds half made, and by drawing the free molecules together, and followed each saddle down on both sides. Isomers of one complex are taken to interconvert freely.", "structures": "The lowest few forms of each molecule and the lowest path's saddles were relaxed in ωB97X-D3(BJ), in def2-TZVP with def2-SVP on C and H. So were that path's intermediates, and the reactants' complex and the deepest one where the potential binds them by over 34 kJ/mol, in one whole spin. That functional also gave the harmonic vibrations (by finite differences), the dipoles, the Mayer bond orders and the Hirshfeld charges, whose free atoms are spherical, spin-restricted Hartree–Fock ones.", "energies": "Single points on those structures in def2-TZVPD, with no counterpoise correction. ωB97M-V is the main method, and each molecule has the spin that is lowest in it. Open shells are unrestricted, and so is a singlet saddle, pair's complex or molecule with a partly filled d shell, where ωB97X-D3(BJ) finds that lower. Those states were tested for stability only in that functional, from which the others start. The d⁰ molecules of Cr, Ru and Os were tested too, unless a doubt says otherwise, but are taken as open shells only where all four functionals prefer that by 8 kJ/mol or more, since exact exchange favours it. Other singlet molecules are restricted and untested. r²SCAN has no exact exchange, and usually puts barriers too low. Spin–orbit coupling is left out, but for the levels of free O, OH and halogen atoms, which are from separate first-order PBE0 runs in our DFT code.", "CCSD(T)": "On restricted Hartree–Fock orbitals with a frozen core, in def2-TZVPP, plus MP2's change on going to def2-QZVPP. It isn't extrapolated to a complete basis. Transition metals' outer s and p shells, and the d shells of Ga to Br and In to I, are correlated in these valence bases with no counterpoise correction, which overbinds their saddles and complexes (by up to 26 kJ/mol, or 39%, in a few tests in MP2).", "thermal_terms": "Ideal gases at 1 bar, of rigid rotors with unscaled harmonic vibrations, each in one conformer. The entropy of modes under about 100 cm⁻¹ is damped by Grimme's formula. All the methods share these terms.", "rates": "Transition-state theory from the free reactants over each saddle, with Eckart's tunnelling. That is in series with their meeting, as hard spheres 5 Å across, and with the products' parting, by detailed balance with such a meeting (or for a single product, with its falling apart at kT/h). They're forward rates, in the limit of high pressure, with any complex in a steady state. An error of 10 kJ/mol changes one eightfold at 300 °C. The shared entropies' error can be tenfold too, and isn't in the spread."}, "known_errors": ["Against measurements on small molecules, ωB97M-V missed three of our five marks. Its reaction enthalpies are off by 7 kJ/mol on average (8%) in 27 cases with no transition metal, which passed, and by 20 (24%) in 14 with one, which missed. Its 16 rates of abstraction are off threefold on average, which passed. Its 12 other rates are off twentyfold, and their changes between like cases by 106%, which missed. The worst are its only two of transition metals: Ti(NMe2)4 with NH3 is ten million times too slow, for no known reason, and Fe(CO)4 with H2, which changes spin, 20,000 times too fast. Its 20 activation energies are off by 7 kJ/mol (42%), which missed. In that order CCSD(T), which lacks that Ti case, is off by 6%, 16%, elevenfold, eightfold and 21%. Four more cases have no calculated rate. Nearly all the rates are of silanes and germanes, and none is of Mo, W, Ru, Rh or Ir, nor of an exchange between centres, a silylation, an addition to an oxo or a transfer of O.", "In 47 random cases with a rate, most of them small, a separate search from other random starts gave one over ten times higher in 1 (2%), by 300,000 times, and over ten times lower in 2.", "DFT refines only the potential's lowest saddle for a stage, unless that fails. "], "molecules": {"In(CH3)3": {"spin": "singlet", "reacting_bonds": ["In–C 2.15 Å, order 1.03"], "charges_e": ["In +0.60"], "dipole_D": 0.01, "symmetry_number": 6}, "SiCl4": {"spin": "singlet", "reacting_bonds": ["Si–Cl 2.02 Å, order 1.25"], "charges_e": ["Si +0.34"], "dipole_D": 0.01, "symmetry_number": 12}, "In(CH3)2Cl": {"spin": "singlet", "reacting_bonds": ["In–Cl 2.36 Å, order 0.92"], "charges_e": ["In +0.62"], "dipole_D": 3.84, "symmetry_number": 2}, "SiCl3CH3": {"spin": "singlet", "reacting_bonds": ["Si–C 1.84 Å, order 1.18"], "charges_e": ["Si +0.36"], "dipole_D": 2.03, "symmetry_number": 3}}, "reaction_enthalpy_at_298_K_kJ_mol": {"ωB97M-V": -93.2, "PW6B95-D3(BJ)": -95.8, "PBE0-D3(BJ)": -96.5, "r²SCAN-D4": -98.3, "CCSD(T)": -91.5, "range": "6.8 kJ/mol, 7% of their mean size", "signs": "agree"}, "of_which_zero_point_kJ_mol": 5.5, "reaction_entropy_at_298_K_J_mol_K": 1.3, "ωB97M-V_reaction_free_energy_at_1_bar_kJ_mol": {"100 °C": -94.0, "200 °C": -94.5, "300 °C": -95.0, "400 °C": -95.6}, "paths": [{"whole_spin": "singlet", "tries": 128, "path": "The lowest found. A lower one may exist.", "stages": [{"saddle_between": "the reactants' complex and the products' complex, by descents on the potential, whose saddle is like this one", "imaginary_mode_cm-1": "245i", "enthalpy_over_the_free_reactants_at_298_K_kJ_mol": {"ωB97M-V": 92.1, "PW6B95-D3(BJ)": 87.7, "PBE0-D3(BJ)": 88.2, "r²SCAN-D4": 89.0, "CCSD(T)": 92.1, "range": "4.4 kJ/mol, 5% of their mean size", "signs": "agree"}, "of_which_zero_point_kJ_mol": 7.6, "entropy_at_298_K_J_mol_K": -189.8, "parting": ["In–C 2.28 Å, order 0.62", "Si–Cl 2.11 Å, order 0.97"], "forming": ["In–Cl 2.64 Å, order 0.29", "Si–C 2.46 Å, order 0.46"], "charge_on_the_first_reactants_atoms_e": 0.05, "structure_Å": "In 0.00 0.00 0.00; C -1.40 -1.12 1.15; H -2.39 -0.63 1.13; H -1.51 -2.15 0.78; H -1.06 -1.16 2.20; C 0.19 1.91 1.23; H -0.25 1.66 2.21; H -0.65 2.17 0.54; H 0.68 2.88 1.31; C 0.56 0.12 -2.05; H 1.64 -0.03 -2.15; H 0.03 -0.64 -2.65; H 0.32 1.12 -2.45; Cl 2.38 2.16 3.14; Si 2.60 1.40 1.25; Cl 2.26 -0.69 1.17; Cl 4.68 1.18 1.34; Cl 2.58 2.46 -0.50"}], "lowest_complexes_found": [{"what": "the products' complex", "enthalpy_over_the_free_reactants_at_298_K_kJ_mol": {"ωB97M-V": -120.9, "PW6B95-D3(BJ)": -122.0, "PBE0-D3(BJ)": -123.0, "r²SCAN-D4": -124.0, "range": "3.1 kJ/mol, 3% of their mean size", "signs": "agree"}, "entropy_at_298_K_J_mol_K": -155.4, "parting": ["In–C 3.99 Å, order 0.00", "Si–Cl 3.88 Å, order 0.00"], "forming": ["In–Cl 2.38 Å, order 0.85", "Si–C 1.83 Å, order 1.20"], "other_bonds_between_the_two": ["In–Cl 2.88 Å, order 0.20"], "charge_on_the_first_reactants_atoms_e": 0.19}]}], "rates": {"°C": [100, 200, 300, 400], "log10_rate_constant_cm3_per_molecule_and_s": {"ωB97M-V": [-29.2, -26.3, -24.4, -23.0], "PW6B95-D3(BJ)": [-28.6, -25.8, -24.0, -22.7], "PBE0-D3(BJ)": [-28.7, -25.9, -24.0, -22.7], "r²SCAN-D4": [-28.8, -26.0, -24.1, -22.8], "CCSD(T)": [-29.2, -26.3, -24.4, -23.0], "range": [0.6, 0.5, 0.4, 0.3]}, "ωB97M-V_log10_chance_per_collision": [-19.6, -16.8, -14.9, -13.5], "ωB97M-V_limited_at_300_°C_by": "a saddle", "ωB97M-V_tunnelling_factor_at_the_highest_saddle": [1.0, 1.0, 1.0, 1.0]}, "run_times": ["search over shapes, conformers and spins, with the learned potential OrbMol-v2, 4 runs (5 to 13 atoms): 10 to 24 s each on 4 vCPUs (AMD EPYC, Intel Xeon).", "ωB97X-D3(BJ) relaxations and vibrations, and single points in four functionals, in PySCF, 2 runs (10 to 13 atoms): 224 to 356 s each on 4 vCPUs (AMD EPYC).", "ωB97X-D3(BJ) relaxations and vibrations, and single points in four functionals, in PySCF, 2 runs (5 to 8 atoms): 105 to 155 s each on 8 vCPUs (AMD EPYC).", "search for a reaction's path, with the learned potential OrbMol-v2, 2 runs (18 atoms): 482 to 522 s each on 16 vCPUs (AMD EPYC).", "ωB97X-D3(BJ) saddle search and vibrations, and single points in four functionals, in PySCF (18 atoms): 885 s on 16 vCPUs (AMD EPYC).", "ωB97X-D3(BJ) relaxation of a complex, its vibrations, and single points in four functionals, in PySCF (18 atoms): 1,011 s on 16 vCPUs (AMD EPYC).", "CCSD(T) in a triple-zeta basis, and MP2 in that and a quadruple-zeta one, in PySCF (18 atoms): 4,212 s on 32 vCPUs (AMD EPYC).", "CCSD(T) in a triple-zeta basis, and MP2 in that and a quadruple-zeta one, in PySCF, 4 runs (5 to 13 atoms): 164 to 517 s each on 8 vCPUs (AMD EPYC)."]}